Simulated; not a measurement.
{"formula": "YAu3F12", "space_group": "R-3c", "property": "elastic stiffness", "method": {"name": "r²SCAN, from the stresses under strains of about 1% with the atoms relaxed, at 0 K", "program": "dft", "known_error": "In our tests of r²SCAN on semiconductors and insulators without moments, the bulk modulus was typically 6% from the measured one (167 crystals), and the shear modulus 4%, mostly too high (57)."}, "notes": ["The constants are the independent ones, in Voigt's notation, with x along a and y in the plane of a and b.", "The first three moduli are a polycrystal's, as Hill's means of Reuss's and Voigt's bounds, and they give the sound speeds and the Debye temperature. The hydrostatic bulk modulus is a single crystal's, in the limit of zero pressure. The minimum conductivity is Cahill's estimate of what vibrations alone would carry in the same solid fully disordered, at high temperature, and isn't the crystal's.", "An elastically stable crystal can still have unstable vibrations.", "The values leave out spin–orbit coupling.", "The remaining notes are on the crystal's structure and ground state.", "In our tests on compounds of Rh, Ir, Pd, Pt or Au with oxygen or a halogen, the gap in r²SCAN was typically 30 to 50% narrower than HSE06's, which may itself be too wide.", "With spin–orbit coupling a gap in r²SCAN is usually too narrow, so it needn't be nearer the real one than the gap without."], "caution": "The crystal's structure or ground state is in some doubt; see the notes after the results.", "values": {"bulk_modulus_GPa": 49.3, "shear_modulus_GPa": 16.6, "young_modulus_GPa": 44.9, "poisson_ratio": 0.35, "elastically_stable": true, "elastic_constants_GPa": {"C11": 91.4, "C12": 37.4, "C13": 40.3, "C33": 48.9, "C44": 14.6, "C14": 7.3}, "density_g_per_cm3": 6.19, "hydrostatic_bulk_modulus_GPa": 46.6, "bulk_modulus_bounds_GPa": [46.6, 52.0], "shear_modulus_bounds_GPa": [14.4, 18.8], "universal_anisotropy_index": 1.6, "bulk_over_shear_modulus": 2.96, "young_moduli_along_x_y_z_GPa": [53.4, 53.4, 23.7], "linear_compressibilities_along_x_y_z_per_TPa": [2.82, 2.82, 15.8], "longitudinal_sound_speed_km_per_s": 3.4, "transverse_sound_speed_km_per_s": 1.64, "mean_sound_speed_km_per_s": 1.84, "debye_temperature_K": 221, "minimum_lattice_thermal_conductivity_W_per_m_K": 0.6}, "structure": {"cell": {"a": 10.261, "c": 16.02}, "sites": [["Y", "6a", 0, 0, 0.25], ["Au", "18e", 0.4143, 0, 0.25], ["F", "18e", 0.2239, 0, 0.25], ["F", "18e", 0.5998, 0, 0.25], ["F", "36f", 0.0138, 0.1593, 0.8563]], "relaxed_in": "r²SCAN", "starting_structure": "a guess, made by putting other elements into another crystal's structure, and relaxing or resizing it with learned potentials"}, "ground_state": {"method": "r²SCAN", "program": "dft", "energy_above_hull_meV_per_atom": 3, "magnetic_order": "none"}, "notes_on_the_results": {"notes": ["The remaining notes are on the crystal's structure and ground state.", "The ground state's band edges weren't searched for again with spin–orbit coupling, so its gap with that may be too wide."]}, "run_times": {"this_property": ["r²SCAN relaxation in a fixed cell for the elastic constants, 5 runs (32 atoms, 50 k-points): from 20 s (3 steps) to 46 s (5 steps) on 16 vCPUs, summing to 2.7 min."]}}